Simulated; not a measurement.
{"material": "Pnma MoO₃(100) on P-3m1 La₂O₂Se(0001)", "family": "junctions of semiconductors and insulators", "design": {"substrate": "La2O2Se", "film": "MoO3", "fit": 1}, "method": "One abrupt interface between two stoichiometric slabs in vacuum, at 0 K, with the film strained to the substrate. Indices are on the axes of each space group's standard setting. Each crystal was relaxed beforehand in r²SCAN+rVV10 in VASP. The learned potential PET-MAD ranked its faces and endings, and with D3 chose the arrangement, and but for magnetic metals and some other magnets set the film's thinning and inner displacements and each slab's far face, which DFT holds as they are. r²SCAN+rVV10 in our DFT code (PAW, 480 eV, dipole correction) relaxed up to 6 Å on each side of the interface, and the same atoms of each slab alone, for up to three pairs of endings. The values are those of the pair with the highest work of separation less the cost of its two cuts, which is the potential's less what the bare slabs gain in DFT. Band edges are those of the unstrained bulk crystals in HSE06, plus any spin–orbit shift from r²SCAN in VASP, lined up by the atoms' potentials in each slab's middle, and followed to the interface along any field there.", "check_against_measurements": {"summary": "The valence offsets were compared with published measurements on 103 pairs, whatever face was measured, and the conduction offsets on 40, many of them derived from measured gaps. They were 0.91 and 0.93 eV off (root mean square). Half of the valence offsets were within 0.38 eV, but 19 missed by over 1 eV, and the worst by 3.9 eV. Sorted afterwards, those with a face that is said to be made neutral by a partly filled plane, or with a warning of a field, did no better than predicting no change, and those with a gap of over 6 eV were about 1.2 eV off. The work and the dipole are unchecked. About a fifth of the library was added after this comparison: most of its magnets, ordered alloys and semimetals, every crystal of over 24 atoms, and those with Pr, Nd or a noble gas.", "properties": {"valence offset": {"bar": "missed, with a mean error in a change of 0.92 eV, against a bar of 0.35 and 1.76 for predicting no change", "least_change_taken_as_resolved": "0.95 eV"}, "conduction offset": {"bar": "missed, with a mean error in a change of 0.70 eV, against a bar of 0.35 and 1.42 for predicting no change", "least_change_taken_as_resolved": "0.95 eV"}}}, "warnings": ["Nothing tests how far the two crystals would react in time, or whether this interface could be grown. Other faces, endings or oxygen contents can give very different values."], "caution": "Some of these results are doubtful; see the notes after them.", "substrate": {"formula": "La2O2Se", "space_group": "P-3m1", "lattice_lengths_A": [4.074, 4.074, 7.153], "face": "(0001)", "cells_in_the_ending": 1, "outer_planes_before_relaxing": "O, La at 0.6 Å, Se at 2.7 Å", "on_the_relaxed_bare_face": "each element's outermost atom lies at a depth of 0.0 Å for O, 0.6 Å for La and 2.6 Å for Se", "hse06_gap_eV": 3.26, "r2scan_rvv10_gap_without_spin_orbit_coupling_eV": 2.71, "spin_orbit_coupling_included": true, "bare_ionisation_energy_eV": 4.81, "bare_electron_affinity_eV": 1.55}, "film": {"formula": "MoO3", "space_group": "Pnma", "lattice_lengths_A": [13.616, 3.687, 3.901], "face": "(100)", "cells_in_the_ending": 1, "outer_planes_before_relaxing": "O, MoO at 1.8 Å, O at 2.2 Å", "on_the_relaxed_bare_face": "each element's outermost atom lies at a depth of 0.0 Å for O and 1.7 Å for Mo", "note": "The lattice lengths are the unstrained crystal's, and the bare levels the strained film's.", "hse06_gap_eV": 3.2, "r2scan_rvv10_gap_without_spin_orbit_coupling_eV": 2.25, "spin_orbit_coupling_included": true, "bare_ionisation_energy_eV": 9.58, "bare_electron_affinity_eV": 6.38}, "fit": "2 cells of MoO₃(100) on 2 of La₂O₂Se(0001), with [001] along [11-20], in 28.7 Å² and 78 atoms; the film is strained by +4.4% and −4.3% in the plane and +0.5% along its normal", "values": {"valence_offset_eV": -3.33, "conduction_offset_eV": -3.39, "work_of_separation_J_per_m2": 0.49, "shortest_distance_across_A": 2.72, "interface_dipole_eV": 1.44, "alignment": "a broken gap (type III), with the lower conduction edge in MoO₃ and the higher valence edge in La₂O₂Se"}, "standard_errors": {"valence_offset_eV": 0.2, "conduction_offset_eV": 0.2, "interface_dipole_eV": 0.2}, "definitions": {"valence_offset_eV": "The film's valence edge less the substrate's.", "conduction_offset_eV": "The film's conduction edge less the substrate's.", "work_of_separation_J_per_m2": "The energy to part the interface into two relaxed slabs, with the film still strained.", "shortest_distance_across_A": "The shortest distance between an atom of the substrate and one of the film.", "interface_dipole_eV": "How far joining raises the film's levels against the substrate's, from where a common vacuum level puts them.", "standard_errors": "Rough allowances for tied endings, a field in a slab, charge in r²SCAN's bands or a semimetal's gap on the k-mesh. They aren't statistical, and leave out the method's own error."}, "search": ["the learned potential PET-MAD, with D3's dispersion, relaxed 32 placings, and has a work of separation of 0.93 J/m² for this one", "La₂O₂Se ends, before relaxing and in one cell of its face, in O, La at 0.6 Å, Se at 2.7 Å", "MoO₃ ends, before relaxing and in one cell of its face, in O, MoO at 1.8 Å, O at 2.2 Å"], "other_endings": [], "bonding": "shortest distance across 2.72 Å (O–La, the film's atom first); contacts within 1.17 times their covalent radii and 0.7 Å of both atoms' shortest: O–La 7.0 per nm² at 2.72–2.74 Å", "structure": {"cell_A": [[4.074, 0.0, 0.0], [0.0, 7.056, 0.0], [0.0, 0.0, 56.0]], "symbols": "O La Se La O O La Se La O O La Se La O O La Se La O O La Se La O O La Se La O O Mo O O O O Mo O O Mo O O O O Mo O O Mo O O O O Mo O O Mo O O O O Mo O O Mo O O O O Mo O O Mo O O O O Mo O", "substrate_atoms": 30, "positions_from_the_learned_potential_A": [[4.07, 2.35, 7.11], [2.03, 1.18, 7.66], [4.07, 0.0, 9.74], [-0.0, 2.35, 11.81], [2.04, 1.18, 12.44], [-0.0, 2.35, 14.21], [2.04, 1.18, 14.84], [0.0, 0.0, 16.9], [-0.0, 2.35, 18.96], [2.04, 1.18, 19.59], [-0.0, 2.35, 21.36], [2.03, 1.18, 22.04], [0.0, 0.0, 24.03], [0.03, 2.37, 26.22], [2.15, 1.17, 26.59], [2.04, 5.88, 7.11], [4.07, 4.7, 7.66], [2.04, 3.53, 9.74], [2.04, 5.88, 11.81], [4.07, 4.7, 12.44], [2.04, 5.88, 14.21], [4.07, 4.7, 14.84], [2.04, 3.53, 16.9], [2.04, 5.88, 18.96], [4.07, 4.7, 19.59], [2.04, 5.88, 21.36], [4.07, 4.71, 22.04], [2.03, 3.53, 24.03], [2.0, 5.9, 26.23], [3.95, 4.7, 26.59], [1.33, 1.04, 48.89], [1.55, 1.04, 47.24], [3.27, 1.04, 47.05], [1.14, 6.33, 46.63], [1.2, 1.04, 44.78], [3.15, 6.33, 44.41], [0.78, 6.33, 44.19], [0.98, 6.33, 42.52], [2.94, 1.03, 42.05], [2.74, 1.03, 40.39], [1.03, 1.05, 40.14], [3.15, 6.32, 39.8], [3.12, 1.01, 37.96], [1.18, 6.27, 37.61], [3.54, 6.31, 37.37], [3.32, 6.32, 35.71], [1.36, 1.04, 35.16], [1.54, 1.04, 33.51], [3.25, 1.03, 33.27], [1.14, 6.33, 32.86], [1.18, 1.04, 31.0], [3.15, 6.33, 30.55], [0.79, 6.33, 30.42], [1.07, 6.34, 28.74], [1.33, 4.56, 48.89], [1.55, 4.57, 47.24], [3.27, 4.57, 47.05], [1.14, 2.8, 46.63], [1.2, 4.57, 44.78], [3.15, 2.8, 44.41], [0.78, 2.8, 44.19], [0.98, 2.8, 42.52], [2.94, 4.56, 42.05], [2.74, 4.56, 40.39], [1.03, 4.58, 40.14], [3.15, 2.8, 39.8], [3.12, 4.54, 37.96], [1.18, 2.74, 37.61], [3.54, 2.78, 37.37], [3.32, 2.79, 35.71], [1.36, 4.57, 35.16], [1.54, 4.57, 33.51], [3.26, 4.57, 33.27], [1.13, 2.8, 32.88], [1.18, 4.56, 30.99], [3.11, 2.8, 30.6], [0.74, 2.8, 30.43], [0.95, 2.79, 28.74]], "relaxed_positions_A": [[4.07, 2.35, 7.11], [2.03, 1.18, 7.66], [4.07, 0.0, 9.74], [0.0, 2.35, 11.81], [2.04, 1.18, 12.44], [0.0, 2.35, 14.21], [2.04, 1.18, 14.84], [0.0, 0.0, 16.9], [0.0, 2.35, 18.96], [2.04, 1.18, 19.59], [0.0, 2.35, 21.36], [2.04, 1.18, 22.0], [0.01, -0.0, 24.06], [0.03, 2.36, 26.2], [2.14, 1.17, 26.64], [2.04, 5.88, 7.11], [4.07, 4.7, 7.66], [2.04, 3.53, 9.74], [2.04, 5.88, 11.81], [4.07, 4.7, 12.44], [2.04, 5.88, 14.21], [4.07, 4.7, 14.84], [2.04, 3.53, 16.9], [2.04, 5.88, 18.96], [4.07, 4.7, 19.59], [2.04, 5.88, 21.36], [4.07, 4.7, 22.0], [2.04, 3.53, 24.06], [2.02, 5.89, 26.2], [3.98, 4.7, 26.64], [1.3, 1.04, 48.77], [1.52, 1.04, 47.11], [3.24, 1.04, 46.93], [1.12, 6.33, 46.51], [1.17, 1.04, 44.66], [3.12, 6.33, 44.29], [0.76, 6.33, 44.07], [0.95, 6.33, 42.4], [2.91, 1.03, 41.93], [2.71, 1.03, 40.27], [1.0, 1.05, 40.02], [3.13, 6.33, 39.68], [3.09, 1.01, 37.84], [1.15, 6.27, 37.48], [3.52, 6.31, 37.25], [3.29, 6.32, 35.59], [1.33, 1.04, 35.04], [1.54, 1.04, 33.38], [3.25, 1.04, 33.18], [1.13, 6.33, 32.77], [1.17, 1.05, 31.0], [3.16, 6.34, 30.54], [0.83, 6.34, 30.4], [1.09, 6.33, 28.73], [1.3, 4.57, 48.77], [1.52, 4.57, 47.11], [3.24, 4.57, 46.93], [1.12, 2.8, 46.51], [1.17, 4.57, 44.66], [3.12, 2.8, 44.29], [0.76, 2.8, 44.07], [0.95, 2.8, 42.4], [2.91, 4.56, 41.93], [2.71, 4.56, 40.27], [1.0, 4.58, 40.02], [3.13, 2.8, 39.68], [3.09, 4.54, 37.84], [1.15, 2.75, 37.48], [3.52, 2.78, 37.25], [3.29, 2.79, 35.59], [1.33, 4.57, 35.04], [1.54, 4.57, 33.38], [3.26, 4.57, 33.18], [1.12, 2.81, 32.79], [1.18, 4.56, 30.99], [3.1, 2.8, 30.6], [0.74, 2.81, 30.42], [0.94, 2.8, 28.74]], "largest_force_eV_per_A": 0.041}, "notes_on_the_results": {"warnings": ["In r²SCAN's narrower gaps the two crystals' bands overlap, so charge that passes between them may make the offsets too small."]}, "run_times": ["structure search with the learned potential PET-MAD and D3 (78 atoms): 209 s on 16 vCPUs (AMD EPYC).", "r²SCAN+rVV10 potentials and edges of a bulk crystal in our DFT code, 2 runs (5 to 16 atoms): 5 to 6 s each on 16 vCPUs (AMD EPYC).", "HSE06 band edges of a bulk crystal in our DFT code, 2 runs (5 to 16 atoms): 7 to 13 s each on 16 vCPUs (AMD EPYC, Intel Xeon).", "r²SCAN+rVV10 relaxation of a slab in our DFT code, 3 runs (30 to 78 atoms): 20 to 387 s each on 16 vCPUs (AMD EPYC, Intel Xeon).", "r²SCAN+rVV10 single point of a slab in our DFT code, 3 runs (30 to 78 atoms): 19 to 78 s each on 16 vCPUs (AMD EPYC)."]}